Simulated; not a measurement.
{"formula": "Sr2Pt3O9", "space_group": "I23", "property": "band gap", "method": {"name": "HSE06, without phonons or spin–orbit coupling", "program": "dft", "known_error": "In our tests HSE06 and r²SCAN disagreed on which magnets are half-metals, as on Co₂MnSi and Co₂FeSi, and we have no test of one spin's gap against measurement."}, "notes": ["HSE06 exaggerates a metal's splitting of the spins, and can make a half-metal of one that really has no such gap, or no moments.", "The calculation keeps the crystal's symmetry, so it could miss a gap that needs orbitals or charges to order, or atoms to pair.", "Spin–orbit coupling, which is left out, can open a gap in a partly filled 4d or 5d shell.", "The remaining notes are on the crystal's structure and ground state.", "Without a U, r²SCAN can turn an insulating oxide or halide with moments into a metal.", "r²SCAN can give a metal moments that are too large, or that the real one lacks, and can choose the wrong order."], "caution": "The crystal's structure or ground state is in some doubt; see the notes after the results.", "structure": {"cell": {"a": 9.285}, "sites": [["Sr", "8c", 0.1979, 0.1979, 0.1979], ["Pt", "12e", 0.3425, 0.5, 0], ["O", "12d", 0.3536, 0, 0], ["O", "24f", 0.0194, 0.3316, 0.7114]], "relaxed_in": "r²SCAN", "starting_structure": "a guess, made by putting other elements into another crystal's structure, and relaxing or resizing it with learned potentials"}, "values": {"band_gap_eV": 0.0, "gap_of_one_spin_eV": 3.65, "sizes_of_the_largest_moments_within_atomic_spheres_μB": {"Pt": 0.27, "O": 0.12}}, "ground_state": {"method": "r²SCAN", "program": "dft", "energy_above_hull_meV_per_atom": 0, "band_gap_eV": 0.0, "band_gap_with_spin_orbit_eV": 0.0, "magnetic_order": "ferromagnetic", "kind_of_order_is_decided_in_this_method": false}, "notes_on_the_results": {"notes": ["It is a half-metal in HSE06: the majority spin has a gap of 3.65 eV, with the Fermi level about 0.7 eV above the gap's lower edge.", "In r²SCAN it is a half-metal too.", "The remaining notes are on the crystal's structure and ground state.", "The magnetic order is undecided, since the lowest states are too close to rank with confidence.", "The ground state's Fermi level lies about 0.5 eV below a gap of about 1.7 eV, with 4 holes between them for every 28 atoms."]}, "run_times": {"this_property": ["HSE06 single point with band energies (28 atoms, 32 k-points, bands at 2 k-points, spin-polarised): 4.0 min on 16 vCPUs (AMD EPYC).", "PBEsol+U single point (28 atoms, 2×2×2 k-mesh, spin-polarised): 12 s on 4 vCPUs (AMD EPYC).", "HSE06 single point (28 atoms, 32 k-points, spin-polarised): 3.1 min on 16 vCPUs (AMD EPYC).", "Together these used 1.9 vCPU-hours."]}}